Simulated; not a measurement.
{"formula": "Fr4OsO6", "space_group": "R-3c", "property": "orbital make-up of the electronic states", "method": {"name": "r²SCAN, with Löwdin's projections of the states", "program": "our DFT code", "known_error": "In our tests on 61 crystals, our DFT code and VASP agreed within 0.05 eV on a centre and 1 point on a share nine times in ten, but another choice of orbitals often changes a share by 10 to 60% of itself, and typically moves a centre by 0.1 eV, or by 0.3 for an early metal's d and 0.7 for a metal's p."}, "notes": ["Our DFT code projects the states on free atoms' orbitals, made orthogonal by Löwdin's method, and our own script averages over energy, so counts and shares are approximate.", "A shell's centre is the mean energy of the middle 80% of its filled states, over all its element's atoms, and its marks are the means around their 10% and 90% points. Its count includes its share of the bonds, so a formally empty shell has one too.", "What a shell has below the lowest energy that is counted, as in the 2s bands of N, O and F, is left out, so its count can be short.", "Energies are from the valence-band top, and states are counted down to −12 eV. A shell may have gaps between its marks, so its centre is a mean and needn't be a level. Weight in a distant band can pull a mark far out, and the centre too.", "The shares of the highest filled and the lowest empty state are means over any states that are degenerate with them. Those within 0.3 eV can differ, since a flatter band nearby can outweigh that state.", "The rest of the states lies in shells that aren't named, such as most elements' outer s, or in no orbital, as between the atoms. Most metals' empty p shells aren't projected on, so their neighbours' counts and shares take in part of that weight.", "These states are calculated without spin–orbit coupling, which would split Os 5d.", "The remaining notes are on the crystal's structure and ground state.", "Nearly all the compounds of Fr from which the hull is built are copies of like elements' compounds, so a missing competing phase is likelier than usual.", "The gap in r²SCAN is typically 20 to 30% too narrow, by our tests.", "With spin–orbit coupling a gap in r²SCAN is usually too narrow, so it needn't be nearer the real one than the gap without."], "values": {"filled_shells": {"Os 5d": {"electrons_per_atom": 4.7, "centre_eV": -4.95, "lower_mark_eV": -6.6, "upper_mark_eV": -4.1}, "O 2p": {"electrons_per_atom": 4.9, "centre_eV": -1.67, "lower_mark_eV": -5.3, "upper_mark_eV": -0.1}}, "shares_within_0.3_eV_of_the_valence_band_top_percent": {"O 2p": 97, "the rest": 3}, "shares_within_0.3_eV_of_the_conduction_band_bottom_percent": {"O 2p": 50, "Os 5d": 42, "the rest": 8}, "shares_of_the_highest_filled_state_percent": {"O 2p": 97, "the rest": 3}, "shares_of_the_lowest_empty_state_percent": {"O 2p": 47, "Os 5d": 43, "the rest": 10}}, "structure": {"cell": {"a": 11.198, "c": 14.56}, "sites": [["Fr", "6a", 0, 0, 0.25], ["Fr", "18e", 0.3621, 0, 0.25], ["Os", "6b", 0, 0, 0], ["O", "36f", 0.0106, 0.1408, 0.4261]], "relaxed_in": "r²SCAN", "starting_structure": "a guess, made by putting other elements into another crystal's structure, with its cell estimated from like compounds, by learned potentials and a fit to DFT's volumes"}, "ground_state": {"method": "r²SCAN", "program": "our DFT code", "energy_above_hull_meV_per_atom": 0, "magnetic_order": "none"}, "run_times": {"this_property": ["Our DFT code, r²SCAN single point with density of states (22 atoms, 3×3×3 k-mesh, 7×7×7 k-mesh for the density of states): 56 s on 16 vCPUs (Intel Xeon)."]}}